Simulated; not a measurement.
{"formula": "Ti4V3Ni5", "space_group": "Amm2", "property": "magnetic ground state among collinear orders", "method": {"name": "r²SCAN", "program": "dft", "known_error": "On metals of V to Ni other than oxides and halides in our tests, it told rightly whether a magnet has a net moment or is an antiferromagnet in 82 of 96, made strong magnets' net moments 14% too large on average, and gave moments to 13 of 22 that have no magnetic order. Its competing phases and elements may have used any of our builds. Put on one zero, their energies agreed within 0.13 meV per atom in nine of ten, but about one magnetic run in fifty ended in another state."}, "notes": ["The moments are spins alone, and a site's is that within a sphere whose radius is about 0.4 of its atom's shortest bond.", "A label such as Ti1 counts that element's sites, in the structure's order.", "Plain r²SCAN's moments in the antiferromagnetic metals that we tested were about right where the measured ones are large, but 1 to 2 μB too high where those are about 2 μB or less. Plain r²SCAN also gives moments, small or large, to many metals that have no magnetic order."], "caution": "Some of these results are doubtful; see the notes after them.", "values": {"magnetic_order": "antiferromagnetic", "kind_of_order_is_decided_in_this_method": false, "net_moment_μB_per_formula_unit": 0.0, "site_moments_μB": {"Ti1": [0.25, -0.25], "Ti2": [0.54, -0.54], "V1": [0.89, -0.89], "V2": [0.31, -0.31], "Ni1": [0.06, -0.06], "Ni2": [0.21, -0.21], "Ni3": [0.08, -0.08]}, "list_of_orders": [{"order": "the ground state's order (spins opposed in all of the Ti2–V1 pairs at 2.78 Å, all of the Ti2–V2 pairs at 2.80 Å, all of the Ti1–V2 pairs at 2.82 Å and none of the Ti2–V2 pairs at 2.88 Å)", "energy_meV_per_magnetic_atom": -4.1}, {"order": "parallel spins (0.7 μB on V)", "energy_meV_per_magnetic_atom": 0}, {"order": "spins opposed in all of the Ti2–V1 pairs at 2.78 Å (1.0 μB on only 1/3 of the V)", "energy_meV_per_magnetic_atom": 2.1}]}, "structure": {"cell": {"a": 7.791, "b": 4.839, "c": 8.419}, "sites": [["Ti", "4c", 0.1886, 0, 0], ["Ti", "4c", 0.3224, 0, 0.3349], ["V", "2a", 0, 0, 0.4713], ["V", "4c", 0.2519, 0, 0.6617], ["Ni", "2b", 0.5, 0, 0.8352], ["Ni", "4d", 0, 0.2469, 0.2364], ["Ni", "4e", 0.5, 0.243, 0.0794]], "relaxed_in": "r²SCAN", "starting_structure": "a guess, made by putting other elements into another crystal's structure, and relaxing or resizing it with learned potentials"}, "ground_state": {"method": "r²SCAN", "program": "dft", "energy_above_hull_meV_per_atom": 43}, "notes_on_the_results": {"notes": ["By their coarse meshes of k-points, the list's energies can be several meV off.", "The magnetic order is undecided, since the lowest states are too close to rank with confidence. One of them has a net moment of 1.6 μB per formula unit, and the values are for another. Spins are opposed in all of the Ti2–V1 pairs at 2.76 Å and in none of the Ti2–Ti2 pairs at 2.77 Å. The spins form (001) layers 1.1 to 3.1 Å apart, two up and two down.", "This is the lowest state found from 31 collinear starts. The list's distances and energies, per magnetic atom, are from rougher runs with fewer k-points, on the structure relaxed from parallel spins. With the two compared states relaxed and with the full k-points, this state lies 6.1 meV per magnetic atom below parallel spins. The list leaves out further states, from +4.0 up. The atoms that count as magnetic here are half of the Ti and 1/3 of the V."]}}